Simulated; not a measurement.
{"property": "how strain changes a point defect's energies", "host": "hexagonal La2O3", "formula": "La2O3", "defect": "N on a site of O paired with Si on a site of La", "symbol": "N_O–Si_La", "method": "Plane-wave PAW DFT, in a supercell of 120 sites with one k-point away from Γ, Gaussian smearing of 0.01 eV and no symmetry, at 0 K and without vibrations, dispersion or spin–orbit coupling. Each charge starts from its own lowest site, structure and spin, which a search of many sites, rebonded shapes and random moves had found in r²SCAN and HSE06, without strain and with an older build. HSE06 relaxed the atoms to 0.005 eV/Å without strain, and to 0.01 at each strain of the series. DD-r²SCAN and r²SCAN each moved the atoms again, without strain. Each method has its own lattice and elastic constants, and its cutoff's middle is 510 eV in HSE06, 570 eV in DD-r²SCAN and 570 eV in r²SCAN. DD-r²SCAN is a dielectric-dependent global hybrid on r²SCAN, whose 22.5% of exact exchange is the inverse of r²SCAN's optical permittivity. Each relaxed cell was searched for lower electronic states. A strained one starts from the unstrained structure and magnetic order, so another form may come lower under strain. Dipoles come from the stress less the perfect supercell's, averaged over the defect's own symmetry. Charged formation energies have Kumagai and Oba's correction, with r²SCAN's static permittivity and its slope in the strain. Their dipoles take the band edge's own slope, in place of the program's estimated offset.", "known_error": "Against measurements, and as a share of their mean size, HSE06 missed the volumes of 12 dopants in Si, Ge, GaAs and diamond by 20% on average, the pressure shifts of 16 levels in Si, Ge, GaAs and InP by 19%, and the traceless dipoles of 6 defects in Si and diamond by 26%, with every clear sign right. Most of those levels' shifts are largely the band's own. No other host was checked, and so no oxide or nitride.", "definitions": "Strain and stress are positive in tension. The conventional cell's a lies along x and its b in the plane of x and y, and tensors are listed as xx, yy, zz, yz, xz and xy. The elastic dipole is minus the formation energy's slope in the strain, with the atoms' chemical potentials fixed. The relaxation volume is that energy's slope in the pressure, where 1 Å³ is 6.24 meV/GPa. It's the crystal's change of volume at a fixed number of sites. An atom's listed neighbours are only its nearest, and may leave out bonds that are over about a tenth longer. A charged defect's values depend on where its electrons go, and have the Fermi level tied to the valence band's top unless they name the conduction band. Where a strain splits either edge, dipoles and slopes take its mean, while the series takes the highest valence state and the lowest conduction one. In this host two valleys of the valence band's top are nearly level, so its slope is a blend of theirs. Under biaxial strain the crystal is a film on the named plane with a free face, and under uniaxial stress a bar along the named direction with free sides, both by linear elasticity. Slopes are for the printed orientation under each equivalent plane or direction. The series takes at each sign the one that lowers the energy most, as if the defect could turn. Each charge is oriented and turned by itself, so the difference of two charges' printed slopes needn't be a level's. The values hold only for the printed form and its copies under the host's symmetry. Any form on an unlike site or along an unlike bond wasn't strained, though it can lie close in energy and have slopes of the other sign.", "notes": ["By the search it can also take the charge +3, +5 and +6, at which it wasn't strained."], "host_crystal": {"space_group": "P-3m1", "a_b_c_Å": {"HSE06": [3.919, 3.919, 6.139], "DD-r²SCAN": [3.923, 3.923, 6.111], "r²SCAN": [3.935, 3.935, 6.127]}, "volume_per_atom_Å3": {"HSE06": 16.33, "DD-r²SCAN": 16.29, "r²SCAN": 16.43}, "bulk_modulus_GPa": {"HSE06": 117, "DD-r²SCAN": 121, "r²SCAN": 116}, "elastic_constants_in_HSE06_GPa": {"C11": 215, "C12": 127, "C13": 83, "C14": 35, "C24": -35, "C33": 138, "C44": 63, "C56": 35, "C66": 44}, "band_gap_eV": {"HSE06": 5.28, "DD-r²SCAN": 6.05, "r²SCAN": 4.23}, "gap_under_pressure_meV_per_GPa": {"HSE06": 5.2, "DD-r²SCAN": 3.0, "r²SCAN": 1.8}, "dipole_to_add_per_unit_charge_for_the_conduction_band_in_HSE06_eV": [3.6, 3.6, -1.3, 0.0, 0.0, 0.0]}, "states": [{"charge": 2, "net_spin_μB": 0, "structure_in_HSE06": {"point_group_within_0.1_Å": "1", "in_words": "One N lies between the sites, with 1 O at 1.50 Å, 1 Si at 1.77 Å and 2 La at 2.59 to 2.66 Å. One Si has 3 O at 1.65 to 1.67 Å and 1 N at 1.77 Å, and lies 0.58 Å from a site of La, which in the perfect crystal has 7 neighbours at a mean 2.53 Å. A site of O, which in the perfect crystal has 4 neighbours at a mean 2.38 Å, is empty, with 2 La at 2.39 to 2.47 Å, 1 Si at 2.40 Å and 1 La at 2.75 Å from its middle. The host's other largest moves are O by 0.82 Å, O by 0.50 Å, O by 0.45 Å and O by 0.44 Å.", "nearest_atoms_Å": ["N 0.03 0.34 0.70", "Si 1.07 -0.69 -0.29", "O 0.76 1.35 1.55", "O 0.98 -2.32 -0.07", "O 2.56 0.02 -0.27", "O 0.67 -0.59 -1.91", "La -1.09 2.63 0.25", "La -3.10 -0.87 0.34", "La -1.07 0.22 3.12", "La -1.13 0.39 -3.17", "O -1.54 -2.12 1.82", "O 3.22 -2.06 1.93"]}, "Bader_charges_and_volumes_in_HSE06": "N -1.27 e and 15.8 Å³; Si +3.22 e and 3.3 Å³; the perfect host's La +2.13 e and 18.6 Å³; the perfect host's O -1.42 e and 14.8 Å³", "elastic_dipole_eV": {"HSE06": [-3.8, -10.6, 1.8, -4.9, 0.6, -0.9], "DD-r²SCAN": [-6.0, -12.8, 0.9, -5.2, 0.3, -1.1], "r²SCAN": [-6.4, -12.9, 2.2, -4.9, 0.3, -1.1]}, "relaxation_volume_Å3": {"HSE06": -2.2, "DD-r²SCAN": -3.8, "r²SCAN": -2.9}, "relaxation_volume_with_the_Fermi_level_at_the_conduction_band_Å3": {"HSE06": -0.6, "DD-r²SCAN": -2.8, "r²SCAN": -2.4}, "slopes_of_the_formation_energy": {"meV_per_%_of_biaxial_strain": {"(0 0 1)": {"HSE06": 165, "DD-r²SCAN": 199, "r²SCAN": 221}}, "meV_per_%_of_strain_under_uniaxial_stress": {"[1 0 0]": {"HSE06": -73, "DD-r²SCAN": -59, "r²SCAN": -50}, "[1 1 0]": {"HSE06": 97, "DD-r²SCAN": 105, "r²SCAN": 105}, "[0 1 0]": {"HSE06": 60, "DD-r²SCAN": 69, "r²SCAN": 71}}}}, {"charge": 0, "net_spin_μB": 0, "structure_in_HSE06": {"point_group_within_0.1_Å": "m", "in_words": "One Si has 3 O at 1.67 to 1.71 Å and 1 N at 1.70 Å, and lies 0.94 Å from a site of La, which in the perfect crystal has 7 neighbours at a mean 2.53 Å. One N has 1 Si at 1.70 Å and 3 La at 2.49 to 2.60 Å, and lies 0.52 Å from a site of O, which in the perfect crystal has 4 neighbours at a mean 2.38 Å. The host's other largest moves are O by 0.66 Å, O by 0.65 Å, O by 0.42 Å and O by 0.40 Å.", "nearest_atoms_Å": ["Si 0.73 -0.42 -0.14", "N -0.73 0.42 0.14", "O 0.79 -2.06 0.17", "O 2.18 0.35 0.17", "O 0.81 -0.47 -1.84", "La -1.07 2.81 0.77", "La -2.97 -0.49 0.78", "La -1.21 0.69 -2.40", "O 0.84 2.21 2.40", "O -1.48 -1.83 2.42"]}, "Bader_charges_and_volumes_in_HSE06": "Si +3.21 e and 3.5 Å³; N -2.07 e and 18.9 Å³", "elastic_dipole_eV": {"HSE06": [-8.7, -8.2, 3.5, 0.0, -0.1, 0.4], "DD-r²SCAN": [-10.7, -10.3, 2.3, 0.0, 0.1, 0.3], "r²SCAN": [-10.1, -9.8, 2.2, 0.0, 0.1, 0.3]}, "relaxation_volume_Å3": {"HSE06": -1.5, "DD-r²SCAN": -3.1, "r²SCAN": -3.1}, "slopes_of_the_formation_energy": {"meV_per_%_of_biaxial_strain": {"(0 0 1)": {"HSE06": 212, "DD-r²SCAN": 239, "r²SCAN": 228}}, "meV_per_%_of_strain_under_uniaxial_stress": {"[1 0 0], [0 1 0]": {"HSE06": 40, "DD-r²SCAN": 49, "r²SCAN": 46}, "[1 1 0]": {"HSE06": 27, "DD-r²SCAN": 41, "r²SCAN": 39}}}}, {"charge": -2, "net_spin_μB": 0, "structure_in_HSE06": {"point_group_within_0.1_Å": "1", "in_words": "One Si has 2 O at 1.76 Å and 1 N at 1.81 Å, and lies 1.02 Å from a site of La, which in the perfect crystal has 7 neighbours at a mean 2.53 Å. One N has 1 Si at 1.81 Å, 3 La at 2.55 to 2.59 Å and 2 La at 2.86 to 2.90 Å, and lies 0.26 Å from a site of O, which in the perfect crystal has 6 neighbours at a mean 2.73 Å. The host's other largest moves are O by 0.98 Å, O by 0.55 Å, O by 0.53 Å and O by 0.49 Å.", "nearest_atoms_Å": ["Si 0.66 0.39 -0.47", "N -0.67 -0.39 0.48", "O 1.22 -0.93 -1.50", "O -0.20 1.53 -1.49", "La -2.49 0.76 -0.88", "La -0.57 -2.55 -0.89", "La -2.40 -1.41 2.12", "La 1.51 -1.32 2.09", "La -0.44 1.99 2.12", "O 1.44 3.60 0.68", "O 1.52 0.88 -4.31"]}, "Bader_charges_and_volumes_in_HSE06": "Si +1.82 e and 13.3 Å³; N -2.07 e and 15.9 Å³", "elastic_dipole_eV": {"HSE06": [8.4, 5.7, 5.5, 1.0, 2.6, 1.5], "DD-r²SCAN": [7.3, 4.6, 4.8, 1.1, 2.7, 1.5], "r²SCAN": [7.9, 5.5, 3.5, 1.0, 2.5, 1.4]}, "relaxation_volume_Å3": {"HSE06": 8.4, "DD-r²SCAN": 6.9, "r²SCAN": 6.4}, "relaxation_volume_with_the_Fermi_level_at_the_conduction_band_Å3": {"HSE06": 6.7, "DD-r²SCAN": 6.0, "r²SCAN": 5.9}, "slopes_of_the_formation_energy": {"meV_per_%_of_biaxial_strain": {"(0 0 1)": {"HSE06": -75, "DD-r²SCAN": -59, "r²SCAN": -90}}, "meV_per_%_of_strain_under_uniaxial_stress": {"[1 0 0]": {"HSE06": -26, "DD-r²SCAN": -24, "r²SCAN": -29}, "[1 1 0]": {"HSE06": -7, "DD-r²SCAN": -8, "r²SCAN": -13}, "[0 1 0]": {"HSE06": -5, "DD-r²SCAN": -2, "r²SCAN": -9}}}}], "levels": [{"transition": "(+2/0)", "above_the_valence_band_eV": {"HSE06": 2.07, "DD-r²SCAN": 2.46, "r²SCAN": 1.3}, "growth_of_its_distance_from_the_valence_band_meV_per_GPa": {"HSE06": 2, "DD-r²SCAN": 2, "r²SCAN": 0}, "growth_of_its_distance_from_the_conduction_band_meV_per_GPa": {"HSE06": 3, "DD-r²SCAN": 1, "r²SCAN": 2}}, {"transition": "(0/-2)", "notes": ["These charges' lowest forms are different centres, on unlike sites, along unlike axes or with their parts exchanged. So this level and its shifts hold only if the defect can move from one to the other."], "above_the_valence_band_eV": {"HSE06": 4.79, "DD-r²SCAN": 5.37, "r²SCAN": 4.06}, "growth_of_its_distance_from_the_valence_band_meV_per_GPa": {"HSE06": 31, "DD-r²SCAN": 31, "r²SCAN": 30}, "growth_of_its_distance_from_the_conduction_band_meV_per_GPa": {"HSE06": -26, "DD-r²SCAN": -28, "r²SCAN": -28}}], "agreement_of_the_methods": "Each of the defect's volumes and slopes has 3 methods. Of the 18 that aren't close to zero, they agree on every sign, and their range is a median 24% of the largest size. They differ on the order of the charges' volumes.", "series_in_HSE06": {"hydrostatic_pressure": {"volume_change_%": [-1.5, 0.0, 1.5], "pressure_GPa": [1.81, 0.0, -1.7], "band_gap_eV": [5.284, 5.28, 5.272], "charge_+2": {"change_in_formation_energy_meV": [-28, 0, 7], "the_same_at_the_conduction_band_meV": [-19, 0, -8], "mean_distance_from_N_to_its_1_nearest_O_Å": [1.501, 1.503, 1.505], "mean_distance_from_Si_to_its_3_nearest_O_Å": [1.656, 1.658, 1.659]}, "charge_0": {"change_in_formation_energy_meV": [-28, 0, 3], "mean_distance_from_Si_to_its_3_nearest_O_Å": [1.683, 1.684, 1.684], "mean_distance_from_N_to_its_1_nearest_Si_Å": [1.701, 1.703, 1.706]}, "charge_-2": {"change_in_formation_energy_meV": [76, 0, -97], "mean_distance_from_Si_to_its_2_nearest_O_Å": [1.755, 1.758, 1.76], "mean_distance_from_N_to_its_1_nearest_Si_Å": [1.81, 1.812, 1.815]}, "(+2/0)_above_the_valence_band_eV": [2.067, 2.067, 2.065], "(0/-2)_between_different_centres_above_the_valence_band_eV": [4.839, 4.787, 4.737]}, "biaxial_strain_on_(0 0 1)": {"strain_%": [-2.0, -1.0, 0.0, 1.0, 2.0], "stress_GPa": [-5.24, -2.52, 0.0, 2.3, 4.39], "volume_change_per_unit_strain": 0.79, "band_gap_eV": [5.377, 5.353, 5.28, 5.163, 5.05], "rise_of_the_valence_top_beyond_its_mean_slope_meV": [62, 15, 0, 29, 56], "charge_+2": {"change_in_formation_energy_meV": [-315, -161, 0, 192, 315], "the_same_at_the_conduction_band_meV": [-120, -14, 0, -42, -144], "mean_distance_from_N_to_its_1_nearest_O_Å": [1.503, 1.503, 1.503, 1.503, 1.501], "mean_distance_from_Si_to_its_3_nearest_O_Å": [1.652, 1.656, 1.658, 1.659, 1.66]}, "charge_0": {"change_in_formation_energy_meV": [-522, -237, 0, 184, 306], "mean_distance_from_Si_to_its_3_nearest_O_Å": [1.676, 1.68, 1.684, 1.686, 1.688], "mean_distance_from_N_to_its_1_nearest_Si_Å": [1.691, 1.697, 1.703, 1.709, 1.713]}, "charge_-2": {"change_in_formation_energy_meV": [-54, 24, 0, -155, -350], "mean_distance_from_Si_to_its_2_nearest_O_Å": [1.751, 1.757, 1.758, 1.756, 1.751], "mean_distance_from_N_to_its_1_nearest_Si_Å": [1.82, 1.817, 1.812, 1.809, 1.805]}, "(+2/0)_above_the_valence_band_eV": [1.963, 2.028, 2.067, 2.063, 2.062], "(0/-2)_between_different_centres_above_the_valence_band_eV": [5.021, 4.917, 4.787, 4.617, 4.459]}, "uniaxial_stress_along_[1 0 0]_unless_another_is_named": {"strain_%": [-1.0, 0.0, 1.0], "stress_GPa": [-0.83, 0.0, 0.81], "volume_change_per_unit_strain": 0.13, "band_gap_eV": [5.257, 5.28, 5.249], "rise_of_the_valence_top_beyond_its_mean_slope_meV": [35, 0, 14], "charge_+2": {"direction": ["[1 1 0]", null, "[1 0 0]"], "change_in_formation_energy_meV": [-32, 0, -54], "the_same_at_the_conduction_band_meV": [-78, 0, -115], "mean_distance_from_N_to_its_1_nearest_O_Å": [1.502, 1.503, 1.501], "mean_distance_from_Si_to_its_3_nearest_O_Å": [1.657, 1.658, 1.658]}, "charge_0": {"direction": ["[1 0 0]", null, "[1 1 0]"], "change_in_formation_energy_meV": [-44, 0, 20], "mean_distance_from_Si_to_its_3_nearest_O_Å": [1.683, 1.684, 1.683], "mean_distance_from_N_to_its_1_nearest_Si_Å": [1.702, 1.703, 1.704]}, "charge_-2": {"direction": ["[0 1 0]", null, "[1 0 0]"], "change_in_formation_energy_meV": [-83, 0, -64], "mean_distance_from_Si_to_its_2_nearest_O_Å": [1.755, 1.758, 1.756], "mean_distance_from_N_to_its_1_nearest_Si_Å": [1.815, 1.812, 1.813]}, "(+2/0)_above_the_valence_band_eV": [2.061, 2.067, 2.104], "(0/-2)_between_different_centres_above_the_valence_band_eV": [4.768, 4.787, 4.745]}}, "run_times": ["HSE06 relaxation and search for lower states of the perfect supercell, in the DFT code (120 atoms): 48 s on one H200.", "HSE06 relaxation and search for lower states, in the DFT code, 3 runs (120 atoms): 35 to 60 s each on one H100.", "HSE06 relaxations and searches for lower states under strain of the perfect supercell, in the DFT code, 5 runs (120 atoms): 47 to 87 s each on one H200.", "HSE06 relaxations and searches for lower states under strain, in the DFT code, 3 runs (120 atoms): 207 to 257 s each on one H100.", "DD-r²SCAN relaxation and search for lower states of the perfect supercell, in the DFT code (120 atoms): 39 s on one H200.", "DD-r²SCAN relaxation and search for lower states, in the DFT code, 3 runs (120 atoms): 42 to 54 s each on one H100.", "r²SCAN relaxation and search for lower states of the perfect supercell, in the DFT code (120 atoms): 177 s on 8 vCPUs (AMD EPYC).", "r²SCAN relaxation and search for lower states, in the DFT code, 3 runs (120 atoms): 272 to 835 s each on 8 vCPUs (AMD EPYC, AMD EPYC 9755, Intel Xeon)."]}